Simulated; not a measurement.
{"formula": "Ba(AsF6)2", "space_group": "P1", "property": "effective masses", "method": {"name": "r²SCAN+rVV10 without spin–orbit coupling or phonons, as the bare bands' conductivity masses, averaged over each edge's carriers at 300 K", "program": "The DFT code and BoltzTraP2 26.3.1", "known_error": "We have no test on bands as narrow as its holes', whose masses depend strongly on the functional, and whose real carriers often hop as small polarons, while in our tests the electrons' masses of 12 semiconductors were 8% off HSE06's."}, "notes": ["A carrier's mass is the harmonic mean over directions.", "The distance to the next band is the least at one k-point, among the states within 0.1 eV of the edge.", "A density-of-states mass gives the effective density of states at 300 K, and can lie under the conductivity mass where a band isn't parabolic.", "Values are capped at 50 mₑ. A heavier mass is only rough, and the interpolation's noise can make it far too light.", "Coordinates of k are in the reciprocal axes of the conventional cell.", "The remaining notes are on the crystal's structure and ground state.", "The gap of a halide in r²SCAN+rVV10 is typically 25 to 35% too narrow, by our tests."], "caution": "The crystal's structure or ground state is in some doubt; see the notes after the results.", "values": {"electron_mass_mₑ": 0.97, "electron_masses_by_direction_mₑ": {"at 14° from a": 0.95, "at 30° from [111]": 0.97, "at 12° from [11−1]": 1.0}, "electron_mass_within_layers_mₑ": 0.97, "electron_density_of_states_mass_mₑ": 0.94, "effective_density_of_conduction_states_at_300_K_per_cm3": 2.3e+19, "conduction_bottom_at": "Γ", "distance_to_the_next_conduction_band_eV": 0.68, "hole_mass_mₑ": 45, "hole_masses_by_direction_mₑ": {"at 7° from c": 18, "at 9° from the normal to the bc plane": "over 50", "at 7° from b": "over 50"}, "hole_mass_within_layers_mₑ": "over 50", "hole_density_of_states_mass_mₑ": 32, "effective_density_of_valence_states_at_300_K_per_cm3": 4.6e+21, "valence_top_at": "zone-boundary point k = (0, 0.5, −0.5)", "distance_to_the_next_valence_band_eV": 0.0}, "structure": {"cell": {"a": 4.907, "b": 5.307, "c": 9.508, "alpha": 89.7, "beta": 104.37, "gamma": 117.48}, "sites": [["Ba", "1a", 0, 0, 0], ["As", "1a", 0.2495, 0.5433, 0.7354], ["As", "1a", 0.3627, 0.6747, 0.2629], ["F", "1a", 0.0426, 0.512, 0.0935], ["F", "1a", 0.3313, 0.8524, 0.8504], ["F", "1a", 0.1953, 0.2412, 0.6461], ["F", "1a", 0.1375, 0.4071, 0.348], ["F", "1a", 0.1862, 0.8836, 0.2862], ["F", "1a", 0.6294, 0.7476, 0.7139], ["F", "1a", 0.4489, 0.4612, 0.9035], ["F", "1a", 0.562, -0.0669, 0.1511], ["F", "1a", 0.5146, 0.4653, 0.2059], ["F", "1a", 0.676, 0.8453, 0.4116], ["F", "1a", 1.0668, 0.6446, 0.5895], ["F", "1a", 0.9018, 0.3549, 0.7907]], "relaxed_in": "r²SCAN+rVV10", "starting_structure": "a guess, made by putting other elements into another crystal's structure, and relaxing or resizing it with learned potentials"}, "ground_state": {"method": "r²SCAN+rVV10", "program": "dft", "energy_above_hull_meV_per_atom": 0, "magnetic_order": "none"}, "notes_on_the_results": {"notes": ["Holes, whose edge lies at the zone-boundary point k = (0, 0.5, −0.5): 17.6 mₑ at 7° from c, 160 at 9° from the normal to the bc plane and 260 at 7° from b, with a harmonic mean of 44.9. Within the layers the mass runs from 130 mₑ at 16° from a to 250 at 11° from b, with a harmonic mean of 170. Their density-of-states mass, with all bands and valleys, is 32.3 mₑ. At the edge's own wavevector, the next band lies 0.13 eV lower. Among the states within 0.1 eV of the edge, that vertical distance falls to zero.", "The remaining notes are on the crystal's structure and ground state.", "The crystal's relaxation moved far from the starting structure."]}, "run_times": {"this_property": ["r²SCAN+rVV10 single point with band energies, 5 runs (15 atoms, 60 k-points): from 22 s (bands at 146 k-points) to 46 s (bands at 320 k-points) on 16 vCPUs (AMD EPYC), summing to 2.6 min.", "r²SCAN+rVV10 single point with band energies (15 atoms, 60 k-points, bands at 1 k-point): 19 s on 4 vCPUs (AMD EPYC).", "BoltzTraP2, band interpolation and Boltzmann transport (15 atoms, 8 bands, 574 irreducible k-points): 17 s on 4 vCPUs (AMD EPYC).", "Together these used 44 vCPU-minutes."]}}